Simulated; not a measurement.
{"formula": "Ra2GeTe2Se2", "space_group": "P2_1/m", "property": "orbital make-up of the electronic states", "method": {"name": "r²SCAN+rVV10, with Löwdin's projections of the states", "program": "our DFT code", "known_error": "In our tests on 61 crystals, our DFT code and VASP agreed within 0.05 eV on a centre and 1 point on a share nine times in ten, but another choice of orbitals often changes a share by 10 to 60% of itself, and typically moves a centre by 0.1 eV, or by 0.3 for an early metal's d and 0.7 for a metal's p."}, "notes": ["Our DFT code projects the states on free atoms' orbitals, made orthogonal by Löwdin's method, and our own script averages over energy, so counts and shares are approximate.", "A shell's centre is the mean energy of the middle 80% of its filled states, over all its element's atoms, and its marks are the means around their 10% and 90% points. Its count includes its share of the bonds, so a formally empty shell has one too.", "Energies are from the valence-band top, and states are counted down to −17 eV. A shell may have gaps between its marks, so its centre is a mean and needn't be a level. Weight in a distant band can pull a mark far out, and the centre too.", "The shares of the highest filled and the lowest empty state are means over any states that are degenerate with them. Those within 0.3 eV can differ, since a flatter band nearby can outweigh that state.", "The rest of the states lies in shells that aren't named, such as most elements' outer s, or in no orbital, as between the atoms. Most metals' empty p shells aren't projected on, so their neighbours' counts and shares take in part of that weight.", "The empty d shell of Ra is projected on for the shares, and not for the counts.", "The d shell of Ra is wide enough to take in part of the neighbours' states, so its weight in the filled states can be too high.", "These states are calculated without spin–orbit coupling, which would split Se 4p and Te 5p.", "The remaining notes are on the crystal's structure and ground state.", "Nearly all the compounds of Ra from which the hull is built are copies of like elements' compounds, so a missing competing phase is likelier than usual.", "The gap in r²SCAN+rVV10 is typically 20 to 30% too narrow, by our tests.", "With spin–orbit coupling a gap in r²SCAN+rVV10 is usually too narrow, so it needn't be nearer the real one than the gap without."], "values": {"filled_shells": {"Ge 4s": {"electrons_per_atom": 1.3, "centre_eV": -9.36, "lower_mark_eV": -13.6, "upper_mark_eV": -7.1}, "Ge 4p": {"electrons_per_atom": 2.4, "centre_eV": null, "lower_mark_eV": null, "upper_mark_eV": -2.8}, "Te 5s": {"electrons_per_atom": 1.8, "centre_eV": -10.16, "lower_mark_eV": -11.5, "upper_mark_eV": -6.7}, "Te 5p": {"electrons_per_atom": 4.9, "centre_eV": -1.48, "lower_mark_eV": -4.0, "upper_mark_eV": -0.5}, "Se 4p": {"electrons_per_atom": 4.9, "centre_eV": -2.02, "lower_mark_eV": -4.5, "upper_mark_eV": -0.8}}, "shares_within_0.3_eV_of_the_valence_band_top_percent": {"Te 5p": 76, "Se 4p": 19, "Ra 6d": 2, "the rest": 2}, "shares_within_0.3_eV_of_the_conduction_band_bottom_percent": {"Te 5p": 32, "Ge 4s": 26, "Se 4p": 16, "Ra 6d": 10, "Ge 4p": 3, "Te 5s": 2, "the rest": 11}, "shares_of_the_highest_filled_state_percent": {"Te 5p": 76, "Se 4p": 21, "Ra 6d": 1, "the rest": 2}, "shares_of_the_lowest_empty_state_percent": {"Te 5p": 30, "Ge 4s": 26, "Se 4p": 16, "Ra 6d": 11, "Te 5s": 4, "Ge 4p": 2, "the rest": 10}}, "structure": {"cell": {"a": 7.489, "b": 7.329, "c": 9.635, "beta": 108.89}, "sites": [["Ra", "2e", 0.213, 0.25, 0.0503], ["Ra", "2e", 0.2416, 0.25, 0.562], ["Ge", "2e", 0.7939, 0.25, 0.2045], ["Te", "2e", 0.6068, 0.25, 0.3874], ["Te", "2e", 0.6276, 0.25, 0.9239], ["Se", "4f", 0.0005, 0.4971, 0.7399]], "relaxed_in": "r²SCAN+rVV10", "starting_structure": "a guess, made by putting other elements into another crystal's structure, with its cell estimated from like compounds, by learned potentials and a fit to DFT's volumes"}, "ground_state": {"method": "r²SCAN+rVV10", "program": "our DFT code", "energy_above_hull_meV_per_atom": 0, "magnetic_order": "none"}, "notes_on_the_results": {"notes": ["Part of Ge 4p lies far down, among the s bands, which pull its lower mark down to −12.0 eV, and can pull its centre too, which comes out at −5.08 eV, so neither is given as a value."]}, "run_times": {"this_property": ["Our DFT code, r²SCAN+rVV10 single point with density of states, 2 runs (14 atoms, 48 k-points, 384-point k-mesh for the density of states): 44 to 97 s each on 16 vCPUs.", "Of these, the runs added for the analysis of the shells (methods run: r²SCAN+rVV10) used 12 vCPU-minutes.", "Of these, the runs added for the analysis of the band edges (methods run: r²SCAN+rVV10) used 26 vCPU-minutes.", "A calculation may also rest on runs that weren't added for it."]}}